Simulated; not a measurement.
{"formula": "SrRhSn", "space_group": "P4/nmm", "property": "orbital make-up of the electronic states", "method": {"name": "r²SCAN+rVV10, with Löwdin's projections of the states", "program": "our DFT code", "known_error": "In our tests on 61 crystals, our DFT code and VASP agreed within 0.05 eV on a centre and 1 point on a share nine times in ten, but another choice of orbitals often changes a share by 10 to 60% of itself, and typically moves a centre by 0.1 eV, or by 0.3 for an early metal's d and 0.7 for a metal's p."}, "notes": ["Our DFT code projects the states on free atoms' orbitals, made orthogonal by Löwdin's method, and our own script averages over energy, so counts and shares are approximate.", "A shell's centre is the mean energy of the middle 80% of its filled states, over all its element's atoms, and its marks are the means around their 10% and 90% points. Its count includes its share of the bonds, so a formally empty shell has one too.", "Energies are from the Fermi level, and states are counted down to −12 eV, or −17 for Sn 5s and Sn 5p. A shell may have gaps between its marks, so its centre is a mean and needn't be a level. Weight in a distant band can pull a mark far out, and the centre too.", "Densities of states are of both spins, and are converged to about 5%, except beside narrow peaks and in dips. Those at the Fermi level are averaged over about 0.1 eV, so beside a steep edge they take in its tail.", "The rest of the states lies in shells that aren't named, such as most elements' outer s, or in no orbital, as between the atoms. Most metals' empty p shells aren't projected on, so their neighbours' counts and shares take in part of that weight.", "The empty d shell of Sr is projected on for the shares, and not for the counts.", "The d shell of Sr is wide enough to take in part of the neighbours' states, so its weight at the Fermi level can be too high.", "These states are calculated without spin–orbit coupling, which would split Sn 5p."], "caution": "The crystal's structure or ground state is in some doubt; see the notes after the results.", "values": {"filled_shells": {"Rh 4d": {"electrons_per_atom": 8.5, "centre_eV": -2.57, "lower_mark_eV": -4.0, "upper_mark_eV": -1.4}, "Sn 5s": {"electrons_per_atom": 1.5, "centre_eV": -7.84, "lower_mark_eV": -8.7, "upper_mark_eV": -4.1}, "Sn 5p": {"electrons_per_atom": 3.2, "centre_eV": -2.71, "lower_mark_eV": -4.3, "upper_mark_eV": -0.5}}, "states_at_the_fermi_level_per_eV_per_atom": 0.66, "mean_states_per_eV_per_atom_in_ranges_from_the_fermi_level": {"−1.5 to 0 eV": 0.43, "−0.3 to 0 eV": 0.6, "0 to 0.3 eV": 0.91, "0 to 1.5 eV": 0.68}, "shares_at_the_fermi_level_percent": {"Sr 4d": 33, "Rh 4d": 33, "Sn 5p": 24, "Sn 5s": 1, "the rest": 9}, "states_at_the_fermi_level_per_eV_per_atom_of_its_element": {"Sr 4d": 0.65, "Rh 4d": 0.65, "Sn 5s": 0.018, "Sn 5p": 0.48}}, "structure": {"origin_choice": 2, "cell": {"a": 4.523, "c": 7.453}, "sites": [["Sr", "2c", 0.25, 0.25, 0.3157], ["Rh", "2a", 0.75, 0.25, 0], ["Sn", "2c", 0.25, 0.25, 0.8089]], "relaxed_in": "r²SCAN+rVV10", "starting_structure": "a guess, made by putting other elements into a structure that a learned potential had relaxed, and scaling its cell"}, "ground_state": {"method": "r²SCAN+rVV10", "program": "our DFT code", "energy_above_hull_meV_per_atom": 17, "magnetic_order": "none"}, "notes_on_the_results": {"notes": ["Within 1.5 eV of the Fermi level the density of states, per eV and atom and averaged over about 0.1 eV, is highest (1.03) at the lower end of that range. Within 1.5 eV of the Fermi level it is lowest (0.21) at −0.85 eV.", "The remaining notes are on the crystal's structure and ground state.", "The crystal's relaxation moved far from the starting structure.", "The crystal's strongest bonds, judged by their lengths, formed layers before its relaxation, and now form a three-dimensional network."]}, "run_times": {"this_property": ["Our DFT code, r²SCAN+rVV10 single point with density of states, 2 runs (6 atoms, 320 k-points, 2,025-point k-mesh for the density of states): 13 to 14 s each on 16 vCPUs (AMD EPYC).", "Of these, the runs added for the analysis of the shells (methods run: r²SCAN+rVV10) used 3.5 vCPU-minutes.", "Of these, the runs added for the analysis of the Fermi level (methods run: r²SCAN+rVV10) used 3.7 vCPU-minutes.", "A calculation may also rest on runs that weren't added for it."]}}